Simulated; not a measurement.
{"property": "how strain changes a point defect's energies", "host": "β-Ga2O3", "formula": "Ga2O3", "defect": "Ti on a site of Ga paired with a vacancy of Ga", "symbol": "Ti_Ga–v_Ga", "method": "Plane-wave PAW DFT, in a supercell of 170 sites with one k-point away from Γ, Gaussian smearing of 0.01 eV and no symmetry, at 0 K and without vibrations, dispersion or spin–orbit coupling. Each charge starts from its own lowest site, structure and spin, which a search of many sites, rebonded shapes and random moves had found in r²SCAN and HSE06, without strain and with an older build. HSE06 relaxed the atoms to 0.005 eV/Å without strain, and to 0.01 at each strain of the series. DD-r²SCAN and r²SCAN each moved the atoms again, without strain. Each method has its own lattice and elastic constants, and its cutoff's middle is 510 eV in HSE06, 570 eV in DD-r²SCAN and 570 eV in r²SCAN. DD-r²SCAN is a dielectric-dependent global hybrid on r²SCAN, whose 26.5% of exact exchange is the inverse of r²SCAN's optical permittivity. G₀W₀ gives only the slope of the host's gap, on r²SCAN's orbitals and lattice and among 4×2×2 k-points, and warned that its gap or screening isn't converged. Each relaxed cell was searched for lower electronic states, with an open shell's net spin held. A strained one starts from the unstrained structure and magnetic order, so another form may come lower under strain. Dipoles come from the stress less the perfect supercell's, averaged over the defect's own symmetry. Charged formation energies have Kumagai and Oba's correction, with r²SCAN's static permittivity and its slope in the strain. Their dipoles take the band edge's own slope, in place of the program's estimated offset.", "known_error": "Against measurements, and as a share of their mean size, HSE06 missed the volumes of 12 dopants in Si, Ge, GaAs and diamond by 20% on average, the pressure shifts of 16 levels in Si, Ge, GaAs and InP by 19%, and the traceless dipoles of 6 defects in Si and diamond by 26%, with every clear sign right. Most of those levels' shifts are largely the band's own. No other host was checked, and so no oxide or nitride.", "definitions": "Strain and stress are positive in tension. The conventional cell's a lies along x and its b in the plane of x and y, and tensors are listed as xx, yy, zz, yz, xz and xy. The elastic dipole is minus the formation energy's slope in the strain, with the atoms' chemical potentials fixed. The relaxation volume is that energy's slope in the pressure, where 1 Å³ is 6.24 meV/GPa. It's the crystal's change of volume at a fixed number of sites. An atom's listed neighbours are only its nearest, and may leave out bonds that are over about a tenth longer. So these volumes and the series leave out the new site that a vacancy's atom may take elsewhere, which its formation volume and enthalpy would include. A charged defect's values depend on where its electrons go, and have the Fermi level tied to the valence band's top unless they name the conduction band. Where a strain splits either edge, dipoles and slopes take its mean, while the series takes the highest valence state and the lowest conduction one. Under biaxial strain the crystal is a film on the named plane with a free face, and under uniaxial stress a bar along the named direction with free sides, both by linear elasticity. The values hold only for the printed form and its copies under the host's symmetry. Any form on an unlike site or along an unlike bond wasn't strained, though it can lie close in energy and have slopes of the other sign.", "notes": ["At the charge +1: Another spin lay close in the search, so the spin is uncertain.", "All the methods share a supercell and k-point that needn't have the host's symmetry. Where an unpaired electron has nearly equal orbitals to choose from, that can pick one or turn the dipole."], "host_crystal": {"space_group": "C2/m", "a_b_c_Å": {"HSE06": [12.279, 3.042, 5.808], "DD-r²SCAN": [12.163, 3.017, 5.77], "r²SCAN": [12.256, 3.04, 5.809]}, "β_in_HSE06_degrees": 103.8, "volume_per_atom_Å3": {"HSE06": 10.53, "DD-r²SCAN": 10.28, "r²SCAN": 10.51}, "bulk_modulus_GPa": {"HSE06": 181, "DD-r²SCAN": 197, "r²SCAN": 181}, "elastic_constants_in_HSE06_GPa": {"C11": 246, "C12": 127, "C13": 135, "C15": -19, "C22": 357, "C23": 81, "C25": 14, "C33": 358, "C35": 8, "C44": 52, "C46": 18, "C55": 76, "C66": 99}, "band_gap_eV": {"HSE06": 4.19, "DD-r²SCAN": 5.74, "r²SCAN": 3.02}, "gap_under_pressure_meV_per_GPa": {"HSE06": 46.3, "DD-r²SCAN": 44.7, "r²SCAN": 45.0, "G₀W₀": 53.8}, "dipole_to_add_per_unit_charge_for_the_conduction_band_in_HSE06_eV": [8.4, 7.8, 9.0, 0.0, -0.6, 0.0]}, "states": [{"charge": 1, "net_spin_μB": 1, "structure_in_HSE06": {"point_group_within_0.04_Å": "2", "in_words": "One Ti lies between the sites, with 6 O at 1.85 to 2.05 Å. A site of Ga, which in the perfect crystal has 4 neighbours at a mean 1.84 Å, is empty, with 4 O at 1.81 to 1.91 Å from its middle. A second has the same distances. The largest moments, in μB, are 0.88 on O, 0.88 on O, -0.48 on O and -0.47 on O.", "nearest_atoms_Å": ["Ti 0.00 -0.13 0.00", "O 0.32 -1.40 -1.32", "O -0.33 -1.40 1.31", "O 1.17 0.06 3.47", "O 0.27 1.57 -1.11", "O -0.28 1.58 1.10", "O -1.18 0.07 -3.48", "O 1.94 0.04 0.21", "O -1.95 0.04 -0.22"]}, "Bader_charges_and_volumes_in_HSE06": "Ti +2.44 e and 6.7 Å³; the perfect host's Ga +2.01 e and 7.7 Å³; the perfect host's O -1.34 e and 12.4 Å³", "elastic_dipole_eV": {"HSE06": [2.4, -6.0, 4.3, 0.0, -1.0, 0.0], "DD-r²SCAN": [2.6, -6.5, 4.1, -1.2, -1.0, 0.3], "r²SCAN": [1.3, -6.5, 2.7, 0.0, -1.2, 0.0]}, "relaxation_volume_Å3": {"HSE06": 0.4, "DD-r²SCAN": 0.3, "r²SCAN": -0.6}, "relaxation_volume_with_the_Fermi_level_at_the_conduction_band_Å3": {"HSE06": 7.9, "DD-r²SCAN": 7.4, "r²SCAN": 6.7}, "slopes_of_the_formation_energy": {"meV_per_%_of_biaxial_strain": {"(0 0 1)": {"HSE06": 63, "DD-r²SCAN": 66, "r²SCAN": 72}}, "meV_per_%_of_strain_under_uniaxial_stress": {"[1 0 0]": {"HSE06": -25, "DD-r²SCAN": -28, "r²SCAN": -19}}}}, {"charge": 0, "net_spin_μB": 2, "structure_in_HSE06": {"point_group_within_0.04_Å": "2/m", "in_words": "One Ti lies between the sites, with 6 O at 1.96 to 1.97 Å. A site of Ga, which in the perfect crystal has 4 neighbours at a mean 1.84 Å, is empty, with 4 O at 1.80 to 1.92 Å from its middle. A second has the same distances. The largest moments, in μB, are 0.88 on O and 0.88 on O.", "nearest_atoms_Å": ["Ti 0.00 0.00 0.00", "O 0.33 1.43 -1.30", "O -0.34 1.43 1.29", "O 0.33 -1.43 -1.30", "O -0.34 -1.43 1.29", "O 1.96 0.00 0.22", "O -1.96 0.00 -0.23", "O 1.21 -0.01 3.50", "O -1.22 0.01 -3.51"]}, "Bader_charges_and_volumes_in_HSE06": "Ti +2.47 e and 6.7 Å³", "elastic_dipole_eV": {"HSE06": [-2.5, -11.4, 3.2, 0.0, -3.3, 0.0], "DD-r²SCAN": [-2.2, -11.6, 2.4, 0.0, -3.2, 0.0], "r²SCAN": [-2.4, -11.0, 1.7, 0.0, -3.4, 0.0]}, "relaxation_volume_Å3": {"HSE06": -3.2, "DD-r²SCAN": -3.1, "r²SCAN": -3.4}, "slopes_of_the_formation_energy": {"meV_per_%_of_biaxial_strain": {"(0 0 1)": {"HSE06": 164, "DD-r²SCAN": 158, "r²SCAN": 149}}, "meV_per_%_of_strain_under_uniaxial_stress": {"[1 0 0]": {"HSE06": 13, "DD-r²SCAN": 7, "r²SCAN": 9}}}}, {"charge": -2, "net_spin_μB": 0, "structure_in_HSE06": {"point_group_within_0.1_Å": "2/m", "in_words": "One Ti lies between the sites, with 6 O at 1.90 to 1.99 Å. A site of Ga, which in the perfect crystal has 4 neighbours at a mean 1.84 Å, is empty, with 4 O at 1.82 to 2.02 Å from its middle. A second has the same distances.", "nearest_atoms_Å": ["Ti 0.00 0.00 0.00", "O -0.29 -1.44 1.33", "O 0.30 1.44 -1.33", "O 0.30 -1.45 -1.32", "O -0.29 1.45 1.33", "O -1.77 0.01 -0.67", "O 1.78 0.00 0.68", "O -2.83 0.00 2.58", "O 2.84 0.00 -2.58"]}, "Bader_charges_and_volumes_in_HSE06": "Ti +2.45 e and 6.6 Å³", "elastic_dipole_eV": {"HSE06": [8.0, -8.1, 7.8, 0.0, 1.4, 0.0], "DD-r²SCAN": [8.1, -8.6, 7.8, 0.0, 1.9, 0.0], "r²SCAN": [7.8, -7.5, 7.0, 0.0, 2.2, 0.0]}, "relaxation_volume_Å3": {"HSE06": 3.0, "DD-r²SCAN": 2.6, "r²SCAN": 2.9}, "relaxation_volume_with_the_Fermi_level_at_the_conduction_band_Å3": {"HSE06": -11.8, "DD-r²SCAN": -11.7, "r²SCAN": -11.5}, "slopes_of_the_formation_energy": {"meV_per_%_of_biaxial_strain": {"(0 0 1)": {"HSE06": 46, "DD-r²SCAN": 52, "r²SCAN": 38}}, "meV_per_%_of_strain_under_uniaxial_stress": {"[1 0 0]": {"HSE06": -84, "DD-r²SCAN": -86, "r²SCAN": -85}}}}], "levels": [{"transition": "(+1/0)", "notes": ["In r²SCAN it lies outside the gap."], "above_the_valence_band_eV": {"HSE06": 0.66, "DD-r²SCAN": 1.26, "r²SCAN": -0.08}, "growth_of_its_distance_from_the_valence_band_meV_per_GPa": {"HSE06": -23, "DD-r²SCAN": -21, "r²SCAN": -18}, "growth_of_its_distance_from_the_conduction_band_meV_per_GPa": {"HSE06": 69, "DD-r²SCAN": 65, "r²SCAN": 63}}, {"transition": "(0/-2)", "notes": ["These charges' lowest forms are different centres, on unlike sites, along unlike axes or with their parts exchanged. So this level and its shifts hold only if the defect can move from one to the other."], "above_the_valence_band_eV": {"HSE06": 1.69, "DD-r²SCAN": 2.59, "r²SCAN": 0.87}, "growth_of_its_distance_from_the_valence_band_meV_per_GPa": {"HSE06": 19, "DD-r²SCAN": 18, "r²SCAN": 20}, "growth_of_its_distance_from_the_conduction_band_meV_per_GPa": {"HSE06": 27, "DD-r²SCAN": 27, "r²SCAN": 25}}], "agreement_of_the_methods": "Each of the defect's volumes and slopes has 3 methods. Of the 14 that aren't close to zero, they agree on every sign, and their range is a median 12% of the largest size. They agree on the order of the charges' volumes.", "series_in_HSE06": {"hydrostatic_pressure": {"volume_change_%": [-1.5, 0.0, 1.5], "pressure_GPa": [2.8, 0.0, -2.63], "band_gap_eV": [4.316, 4.19, 4.065], "charge_+1": {"change_in_formation_energy_meV": [0, 0, -17], "the_same_at_the_conduction_band_meV": [126, 0, -143], "mean_distance_from_Ti_to_its_6_nearest_O_Å": [1.948, 1.956, 1.963], "mean_distance_from_an_empty_site_of_Ga_to_its_neighbours_Å": [1.851, 1.869, 1.888]}, "charge_0": {"change_in_formation_energy_meV": [-62, 0, 46], "mean_distance_from_Ti_to_its_6_nearest_O_Å": [1.954, 1.961, 1.969], "mean_distance_from_an_empty_site_of_Ga_to_its_neighbours_Å": [1.838, 1.856, 1.874]}, "charge_-2": {"change_in_formation_energy_meV": [40, 0, -56], "mean_distance_from_Ti_to_its_6_nearest_O_Å": [1.951, 1.957, 1.962], "mean_distance_from_an_empty_site_of_Ga_to_its_neighbours_Å": [1.867, 1.886, 1.905]}, "(+1/0)_above_the_valence_band_eV": [0.6, 0.661, 0.725], "(0/-2)_between_different_centres_above_the_valence_band_eV": [1.741, 1.69, 1.639]}, "biaxial_strain_on_(0 0 1)": {"strain_%": [-2.0, -1.0, 0.0, 1.0, 2.0], "stress_GPa": [-7.17, -3.62, 0.0, 3.62, 7.17], "volume_change_per_unit_strain": 1.39, "band_gap_eV": [4.386, 4.293, 4.19, 4.038, 3.861], "rise_of_the_valence_top_beyond_its_mean_slope_meV": [-2, -1, 0, 41, 98], "charge_+1": {"change_in_formation_energy_meV": [-138, -66, 0, 95, 191], "the_same_at_the_conduction_band_meV": [57, 37, 0, -57, -138], "mean_distance_from_Ti_to_its_6_nearest_O_Å": [1.936, 1.945, 1.956, 1.966, 1.977], "mean_distance_from_an_empty_site_of_Ga_to_its_neighbours_Å": [1.854, 1.861, 1.869, 1.878, 1.886]}, "charge_0": {"change_in_formation_energy_meV": [-323, -164, 0, 162, 315], "mean_distance_from_Ti_to_its_6_nearest_O_Å": [1.943, 1.952, 1.961, 1.972, 1.982], "mean_distance_from_an_empty_site_of_Ga_to_its_neighbours_Å": [1.843, 1.849, 1.856, 1.864, 1.873]}, "charge_-2": {"change_in_formation_energy_meV": [-170, -66, 0, -53, -176], "mean_distance_from_Ti_to_its_6_nearest_O_Å": [1.943, 1.95, 1.957, 1.964, 1.971], "mean_distance_from_an_empty_site_of_Ga_to_its_neighbours_Å": [1.858, 1.872, 1.886, 1.902, 1.918]}, "(+1/0)_above_the_valence_band_eV": [0.476, 0.564, 0.661, 0.727, 0.785], "(0/-2)_between_different_centres_above_the_valence_band_eV": [1.767, 1.739, 1.69, 1.583, 1.445]}, "uniaxial_stress_along_[1 0 0]": {"strain_%": [-1.0, 0.0, 1.0], "stress_GPa": [-1.6, 0.0, 1.59], "volume_change_per_unit_strain": 0.39, "band_gap_eV": [4.221, 4.19, 4.157], "charge_+1": {"change_in_formation_energy_meV": [26, 0, -24], "the_same_at_the_conduction_band_meV": [56, 0, -57], "mean_distance_from_Ti_to_its_6_nearest_O_Å": [1.953, 1.956, 1.958], "mean_distance_from_an_empty_site_of_Ga_to_its_neighbours_Å": [1.869, 1.869, 1.869]}, "charge_0": {"change_in_formation_energy_meV": [-12, 0, 14], "mean_distance_from_Ti_to_its_6_nearest_O_Å": [1.959, 1.961, 1.964], "mean_distance_from_an_empty_site_of_Ga_to_its_neighbours_Å": [1.857, 1.856, 1.856]}, "charge_-2": {"change_in_formation_energy_meV": [79, 0, -94], "mean_distance_from_Ti_to_its_6_nearest_O_Å": [1.956, 1.957, 1.956], "mean_distance_from_an_empty_site_of_Ga_to_its_neighbours_Å": [1.882, 1.886, 1.89]}, "(+1/0)_above_the_valence_band_eV": [0.624, 0.661, 0.699], "(0/-2)_between_different_centres_above_the_valence_band_eV": [1.735, 1.69, 1.636]}}, "run_times": ["HSE06 relaxation and search for lower states of the perfect supercell, in the DFT code (170 atoms): 29 s on one H200.", "HSE06 relaxation and search for lower states, in the DFT code, 3 runs (169 atoms): 31 to 63 s each on one H100.", "HSE06 relaxations and searches for lower states under strain of the perfect supercell, in the DFT code, 2 runs (170 atoms): 53 to 57 s each on one H200.", "HSE06 relaxations and searches for lower states under strain of the perfect supercell, in the DFT code (170 atoms): 91 s on one H100.", "HSE06 relaxations and searches for lower states under strain, in the DFT code, 3 runs (169 atoms): 191 to 291 s each on one H100.", "DD-r²SCAN relaxation and search for lower states of the perfect supercell, in the DFT code (170 atoms): 42 s on one H200.", "DD-r²SCAN relaxation and search for lower states, in the DFT code, 3 runs (169 atoms): 53 to 125 s each on one H100.", "r²SCAN relaxation and search for lower states of the perfect supercell, in the DFT code (170 atoms): 139 s on 8 vCPUs (AMD EPYC).", "r²SCAN relaxation and search for lower states, in the DFT code, 3 runs (169 atoms): 313 to 1,289 s each on 8 vCPUs (AMD EPYC 9755)."]}